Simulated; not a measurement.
{"material": "C222₁ Y₃TaO₇(110) on R-3m SnSb₂Te₄(0001)", "family": "junctions of semiconductors and insulators", "design": {"substrate": "SnSb2Te4", "film": "Y3TaO7", "fit": 1}, "method": "One abrupt interface between two stoichiometric slabs in vacuum, at 0 K, with the film strained to the substrate. Indices are on the axes of each space group's standard setting. Each crystal was relaxed beforehand in r²SCAN+rVV10 in VASP. The learned potential PET-MAD ranked its faces and endings, and with D3 chose the arrangement, and but for magnetic metals and some other magnets set the film's thinning and inner displacements and each slab's far face, which DFT holds as they are. r²SCAN+rVV10 in our DFT code (PAW, 480 eV, dipole correction) relaxed up to 6 Å on each side of the interface, and the same atoms of each slab alone, for up to three pairs of endings. The values are those of the pair with the highest work of separation less the cost of its two cuts, which is the potential's less what the bare slabs gain in DFT. Band edges are those of the unstrained bulk crystals in HSE06, plus any spin–orbit shift from r²SCAN in VASP, lined up by the atoms' potentials in each slab's middle, and followed to the interface along any field there.", "check_against_measurements": {"summary": "The valence offsets were compared with published measurements on 103 pairs, whatever face was measured, and the conduction offsets on 40, many of them derived from measured gaps. They were 0.91 and 0.93 eV off (root mean square). Half of the valence offsets were within 0.38 eV, but 19 missed by over 1 eV, and the worst by 3.9 eV. Sorted afterwards, those with a face that is said to be made neutral by a partly filled plane, or with a warning of a field, did no better than predicting no change, and those with a gap of over 6 eV were about 1.2 eV off. The work and the dipole are unchecked. About a fifth of the library was added after this comparison: most of its magnets, ordered alloys and semimetals, every crystal of over 24 atoms, and those with Pr, Nd or a noble gas.", "properties": {"valence offset": {"bar": "missed, with a mean error in a change of 0.92 eV, against a bar of 0.35 and 1.76 for predicting no change", "least_change_taken_as_resolved": "0.95 eV"}, "conduction offset": {"bar": "missed, with a mean error in a change of 0.70 eV, against a bar of 0.35 and 1.42 for predicting no change", "least_change_taken_as_resolved": "0.95 eV"}}}, "known_limit": "Our DFT code often warns that a k-mesh, which is shifted off Γ, lacks the crystal's symmetry. For 107 bulk crystals with that warning, the HSE06 gaps were within 0.1 eV of VASP's. Its effect on the slabs is untested.", "warnings": ["Spin–orbit coupling may close or invert SnSb₂Te₄'s gap, which these edges don't allow for, so they may be out by a few tenths of an eV.", "Nothing tests how far the two crystals would react in time, or whether this interface could be grown. Other faces, endings or oxygen contents can give very different values."], "caution": "Some of these results are doubtful; see the notes after them.", "substrate": {"formula": "SnSb2Te4", "space_group": "R-3m", "lattice_lengths_A": [4.333, 4.333, 42.31], "face": "(0001)", "cells_in_the_ending": 1, "outer_planes_before_relaxing": "Te, Sb at 1.7 Å", "on_the_relaxed_bare_face": "each element's outermost atom lies at a depth of 0.0 Å for Te, 1.7 Å for Sb and 5.5 Å for Sn", "hse06_gap_eV": 0.22, "r2scan_rvv10_gap_without_spin_orbit_coupling_eV": 0.43, "spin_orbit_coupling_included": true, "bare_ionisation_energy_eV": 4.78, "bare_electron_affinity_eV": 4.57}, "film": {"formula": "Y3TaO7", "space_group": "C222_1", "lattice_lengths_A": [7.451, 10.467, 7.424], "face": "(110)", "cells_in_the_ending": 1, "outer_planes_before_relaxing": "O, O₃ at 1.5 Å, Y₂Ta₂ at 1.9 Å, O₃ at 2.3 Å (the cut goes through a plane of O₂, and leaves it partly filled, with O)", "on_the_relaxed_bare_face": "each element's outermost atom lies at a depth of 0.0 Å for O, 1.5 Å for Ta and 1.6 Å for Y", "note": "The lattice lengths are the unstrained crystal's, and the bare levels the strained film's.", "hse06_gap_eV": 5.07, "r2scan_rvv10_gap_without_spin_orbit_coupling_eV": 4.06, "spin_orbit_coupling_included": true, "bare_ionisation_energy_eV": 7.82, "bare_electron_affinity_eV": 2.76}, "fit": "2 cells of Y₃TaO₇(110) on 6 of SnSb₂Te₄(0001), with [001] along [10-10], in 97.6 Å² and 216 atoms; the film is strained by +1.2% and +1.1% in the plane and −0.8% along its normal", "values": {"valence_offset_eV": -2.84, "conduction_offset_eV": 2.0, "work_of_separation_J_per_m2": 0.41, "shortest_distance_across_A": 2.66, "interface_dipole_eV": 0.2, "alignment": "straddling (type I), with the lower conduction edge in SnSb₂Te₄ and the higher valence edge in SnSb₂Te₄"}, "standard_errors": {"work_of_separation_J_per_m2": 0.01, "valence_offset_eV": 0.28, "conduction_offset_eV": 0.28, "interface_dipole_eV": 0.11, "shortest_distance_across_A": 0.02}, "definitions": {"valence_offset_eV": "The film's valence edge less the substrate's.", "conduction_offset_eV": "The film's conduction edge less the substrate's.", "work_of_separation_J_per_m2": "The energy to part the interface into two relaxed slabs, with the film still strained.", "shortest_distance_across_A": "The shortest distance between an atom of the substrate and one of the film.", "interface_dipole_eV": "How far joining raises the film's levels against the substrate's, from where a common vacuum level puts them.", "standard_errors": "Rough allowances for tied endings, a field in a slab, charge in r²SCAN's bands or a semimetal's gap on the k-mesh. They aren't statistical, and leave out the method's own error."}, "search": ["the learned potential PET-MAD, with D3's dispersion, relaxed 32 placings of 2 pairs of endings, and has a work of separation of 0.41 J/m² for this one", "SnSb₂Te₄ ends, before relaxing and in one cell of its face, in Te, Sb at 1.7 Å", "Y₃TaO₇ ends, before relaxing and in one cell of its face, in O, O₃ at 1.5 Å, Y₂Ta₂ at 1.9 Å, O₃ at 2.3 Å (the cut goes through a plane of O₂, and leaves it partly filled, with O)", "Y₃TaO₇ is chiral, and the search may have laid it in either hand"], "other_endings": ["in the same DFT with Y₃TaO₇ ending in O₃, Y₂ at 0.9 Å, Y₂ at 1.2 Å, O₃ at 1.9 Å (the cut goes through a plane of O₄, and leaves it partly filled, with O₃), which ranks 0.02 J/m² behind: valence offset −2.28 eV, conduction offset +2.56 eV, dipole −0.03 eV and work of separation 0.38 J/m², with a bare ionisation energy of 7.04 eV for Y₃TaO₇ and O–Te nearest across (its joined cell's furthest atom, of O, moved 0.30 Å)", "another pair of endings ties with the first, in this ranking or in the potential's alone, so its values could have come first"], "bonding": "shortest distance across 2.66 Å (O–Te, the film's atom first); contacts within 1.17 times their covalent radii and 0.7 Å of both atoms' shortest: Y–Te 3.1 per nm² at 3.45–3.51 Å", "structure": {"cell_A": [[0.0, 7.505, 0.0], [-12.999, 0.0, 0.0], [0.0, 0.0, 57.6]], "symbols": "Te Sb Te Sn Te Sb Te Te Sb Te Sn Te Sb Te Te Sb Te Sn Te Sb Te Te Sb Te Sn Te Sb Te Te Sb Te Sn Te Sb Te Te Sb Te Sn Te Sb Te Te Sb Te Sn Te Sb Te Te Sb Te Sn Te Sb Te Te Sb Te Sn Te Sb Te Te Sb Te Sn Te Sb Te Te Sb Te Sn Te Sb Te Te Sb Te Sn Te Sb Te O O O Y Y Y Y O O O O O O O Ta Y Y Ta O O O O O O O Y Y Y Y O O O O O O O Ta Y Y Ta O O O O O O O Y Y Y Y O O O O O O O Ta Y Y Ta O O O O O O O Y Y Y Y O O O O O O O Ta Y Y Ta O O O O O O O Y Y Y Y O O O O O O O Ta Y Y Ta O O O O O O O Y Y Y Y O O O O O O O Ta Y Y Ta O O O O", "substrate_atoms": 84, "positions_from_the_learned_potential_A": [[-6.5, 1.25, 6.55], [-8.66, 0.01, 8.21], [-8.67, 2.5, 10.2], [-6.5, 1.25, 12.07], [-8.67, 0.0, 13.95], [-8.67, 2.5, 15.93], [-6.5, 1.25, 17.58], [-8.67, 0.0, 20.66], [-8.67, 2.5, 22.32], [-6.5, 1.25, 24.29], [-8.67, -0.0, 26.17], [-8.71, 2.49, 28.1], [-6.49, 1.27, 30.02], [-6.7, 3.77, 31.65], [-8.66, 5.01, 6.55], [-10.83, 3.76, 8.21], [-10.83, 6.26, 10.2], [-8.67, 5.0, 12.07], [-10.83, 3.75, 13.95], [-10.83, 6.25, 15.93], [-8.67, 5.0, 17.58], [-10.83, 3.75, 20.66], [-10.83, 6.25, 22.32], [-8.67, 5.0, 24.29], [-10.83, 3.75, 26.17], [-10.88, 6.36, 28.03], [-8.69, 5.04, 30.01], [-8.56, 7.49, 31.66], [-2.16, 1.25, 6.55], [-4.33, 0.01, 8.21], [-4.33, 2.5, 10.2], [-2.17, 1.25, 12.07], [-4.33, 0.0, 13.95], [-4.33, 2.5, 15.93], [-2.17, 1.25, 17.58], [-4.33, 0.0, 20.66], [-4.33, 2.5, 22.32], [-2.17, 1.25, 24.29], [-4.33, -0.0, 26.17], [-4.32, 2.47, 27.96], [-2.19, 1.22, 30.0], [-2.13, 3.7, 31.67], [-4.33, 5.01, 6.55], [-6.5, 3.76, 8.21], [-6.5, 6.26, 10.2], [-4.33, 5.0, 12.07], [-6.5, 3.75, 13.95], [-6.5, 6.25, 15.93], [-4.33, 5.0, 17.58], [-6.5, 3.75, 20.66], [-6.5, 6.25, 22.32], [-4.33, 5.0, 24.29], [-6.5, 3.75, 26.17], [-6.42, 6.27, 28.0], [-4.35, 5.05, 29.99], [-4.34, 7.43, 31.6], [-10.83, 1.25, 6.55], [-12.99, 0.01, 8.21], [-0.0, 2.5, 10.2], [-10.83, 1.25, 12.07], [-13.0, 0.0, 13.95], [-0.0, 2.5, 15.93], [-10.83, 1.25, 17.58], [-13.0, 0.0, 20.66], [-13.0, 2.5, 22.32], [-10.83, 1.25, 24.29], [0.0, 0.0, 26.17], [-12.97, 2.47, 28.08], [-10.84, 1.34, 30.02], [-10.71, 3.93, 31.7], [-13.0, 5.01, 6.55], [-2.16, 3.76, 8.21], [-2.17, 6.26, 10.2], [-13.0, 5.0, 12.07], [-2.17, 3.75, 13.95], [-2.17, 6.25, 15.93], [-0.0, 5.0, 17.58], [-2.17, 3.75, 20.66], [-2.17, 6.25, 22.32], [-0.0, 5.0, 24.29], [-2.17, 3.75, 26.17], [-2.19, 6.2, 28.08], [-13.0, 5.01, 30.08], [-0.11, 7.45, 31.69], [-11.16, 5.36, 51.05], [-1.37, 7.23, 50.89], [-1.34, 3.58, 50.68], [-12.23, 7.15, 50.35], [-9.11, 5.41, 50.21], [-8.65, 1.64, 49.88], [-12.31, 3.8, 49.96], [-10.17, 7.41, 49.32], [-10.28, 3.27, 49.35], [-12.96, 1.46, 49.11], [-12.92, 5.7, 48.95], [-2.15, 1.85, 47.57], [-12.73, 3.52, 47.49], [-2.19, 5.12, 47.59], [-0.3, 5.37, 47.09], [-9.84, 7.24, 47.14], [-10.23, 3.44, 47.16], [-0.21, 1.63, 47.11], [-11.33, 1.39, 46.67], [-0.83, 7.26, 46.71], [-11.33, 5.57, 46.64], [-0.57, 1.93, 45.24], [-0.43, 5.19, 45.14], [-9.9, 7.25, 44.94], [-9.97, 3.5, 44.88], [-1.27, 7.31, 44.32], [-11.21, 5.38, 44.27], [-10.97, 1.62, 43.95], [-1.4, 3.55, 43.9], [-12.2, 7.26, 43.35], [-12.28, 3.5, 43.28], [-2.25, 1.44, 43.08], [-2.11, 5.68, 42.99], [-10.85, 1.81, 41.58], [-1.82, 3.5, 41.5], [-10.79, 5.07, 41.44], [-8.91, 5.38, 41.11], [-11.95, 7.2, 41.1], [-12.35, 3.45, 41.1], [-8.89, 1.62, 41.09], [-0.51, 1.31, 40.76], [-9.48, 7.25, 40.71], [-0.45, 5.57, 40.62], [-9.2, 1.93, 39.21], [-9.06, 5.19, 39.12], [-12.02, 7.27, 38.92], [-12.12, 3.48, 38.86], [-9.9, 7.35, 38.28], [-0.35, 5.37, 38.31], [-0.06, 1.6, 37.92], [-10.04, 3.51, 37.88], [-1.35, 7.16, 37.24], [-1.4, 3.61, 37.15], [-10.88, 1.47, 37.09], [-10.99, 5.62, 37.08], [-0.06, 1.7, 35.7], [-10.41, 3.53, 35.54], [-12.86, 4.99, 34.92], [-11.0, 5.42, 35.24], [-1.05, 7.21, 35.03], [-1.45, 3.37, 35.02], [-11.07, 1.64, 35.0], [-9.16, 1.35, 34.68], [-11.53, 7.23, 34.77], [-9.16, 5.65, 34.69], [-11.81, 2.29, 33.49], [-4.66, 5.36, 51.05], [-7.87, 7.23, 50.89], [-7.84, 3.58, 50.68], [-5.73, 7.15, 50.35], [-2.61, 5.41, 50.21], [-2.16, 1.64, 49.88], [-5.81, 3.8, 49.96], [-3.67, 7.41, 49.32], [-3.78, 3.27, 49.35], [-6.46, 1.46, 49.11], [-6.42, 5.7, 48.95], [-8.65, 1.85, 47.57], [-6.23, 3.52, 47.49], [-8.69, 5.12, 47.59], [-6.8, 5.37, 47.09], [-3.34, 7.24, 47.14], [-3.73, 3.44, 47.16], [-6.71, 1.63, 47.11], [-4.83, 1.39, 46.67], [-7.33, 7.26, 46.71], [-4.83, 5.57, 46.64], [-7.07, 1.93, 45.24], [-6.93, 5.19, 45.14], [-3.4, 7.25, 44.94], [-3.47, 3.5, 44.88], [-7.77, 7.31, 44.32], [-4.71, 5.38, 44.27], [-4.47, 1.62, 43.95], [-7.9, 3.55, 43.9], [-5.7, 7.26, 43.35], [-5.78, 3.5, 43.28], [-8.75, 1.44, 43.08], [-8.61, 5.68, 42.99], [-4.35, 1.81, 41.58], [-8.32, 3.5, 41.5], [-4.29, 5.07, 41.44], [-2.42, 5.38, 41.11], [-5.45, 7.2, 41.1], [-5.85, 3.45, 41.1], [-2.39, 1.62, 41.09], [-7.01, 1.31, 40.76], [-2.98, 7.25, 40.71], [-6.95, 5.57, 40.62], [-2.7, 1.93, 39.21], [-2.56, 5.19, 39.12], [-5.54, 7.28, 38.92], [-5.63, 3.5, 38.85], [-3.42, 7.36, 38.27], [-6.83, 5.39, 38.31], [-6.54, 1.64, 37.84], [-3.53, 3.51, 37.87], [-7.83, 7.2, 37.19], [-7.9, 3.6, 37.14], [-4.39, 1.49, 37.09], [-4.5, 5.62, 37.1], [-6.53, 1.8, 35.55], [-3.89, 3.54, 35.53], [-6.34, 5.0, 34.9], [-4.5, 5.45, 35.26], [-7.56, 7.26, 35.0], [-8.01, 3.45, 35.02], [-4.51, 1.67, 34.94], [-2.62, 1.29, 34.73], [-5.08, 7.26, 34.81], [-2.7, 5.7, 34.65], [-4.92, 2.28, 33.3]], "relaxed_positions_A": [[-6.5, 1.25, 6.55], [-8.66, 0.01, 8.21], [-8.67, 2.5, 10.2], [-6.5, 1.25, 12.07], [-8.67, 0.0, 13.95], [-8.67, 2.5, 15.93], [-6.5, 1.25, 17.58], [-8.67, 0.0, 20.66], [-8.67, 2.5, 22.32], [-6.5, 1.25, 24.29], [-8.67, 0.0, 26.17], [-8.7, 2.49, 28.09], [-6.5, 1.27, 30.04], [-6.64, 3.75, 31.71], [-8.66, 5.01, 6.55], [-10.83, 3.76, 8.21], [-10.83, 6.26, 10.2], [-8.67, 5.0, 12.07], [-10.83, 3.75, 13.95], [-10.83, 6.25, 15.93], [-8.67, 5.0, 17.58], [-10.83, 3.75, 20.66], [-10.83, 6.25, 22.32], [-8.67, 5.0, 24.29], [-10.83, 3.75, 26.17], [-10.88, 6.31, 28.05], [-8.66, 5.05, 30.08], [-8.56, 7.5, 31.7], [-2.16, 1.25, 6.55], [-4.33, 0.01, 8.21], [-4.33, 2.5, 10.2], [-2.17, 1.25, 12.07], [-4.33, 0.0, 13.95], [-4.33, 2.5, 15.93], [-2.17, 1.25, 17.58], [-4.33, 0.0, 20.66], [-4.33, 2.5, 22.32], [-2.17, 1.25, 24.29], [-4.33, 0.0, 26.17], [-4.32, 2.48, 28.0], [-2.19, 1.26, 30.04], [-2.16, 3.73, 31.7], [-4.33, 5.01, 6.55], [-6.5, 3.76, 8.21], [-6.5, 6.26, 10.2], [-4.33, 5.0, 12.07], [-6.5, 3.75, 13.95], [-6.5, 6.25, 15.93], [-4.33, 5.0, 17.58], [-6.5, 3.75, 20.66], [-6.5, 6.25, 22.32], [-4.33, 5.0, 24.29], [-6.5, 3.75, 26.17], [-6.44, 6.26, 28.02], [-4.35, 5.08, 29.96], [-4.34, 7.46, 31.62], [-10.83, 1.25, 6.55], [-12.99, 0.01, 8.21], [-0.0, 2.5, 10.2], [-10.83, 1.25, 12.07], [-13.0, 0.0, 13.95], [0.0, 2.5, 15.93], [-10.83, 1.25, 17.58], [-13.0, 0.0, 20.66], [-13.0, 2.5, 22.32], [-10.83, 1.25, 24.29], [0.0, 0.0, 26.17], [-12.96, 2.49, 28.11], [-10.83, 1.35, 30.0], [-10.73, 3.9, 31.73], [-13.0, 5.01, 6.55], [-2.16, 3.76, 8.21], [-2.17, 6.26, 10.2], [-13.0, 5.0, 12.07], [-2.17, 3.75, 13.95], [-2.17, 6.25, 15.93], [0.0, 5.0, 17.58], [-2.17, 3.75, 20.66], [-2.17, 6.25, 22.32], [0.0, 5.0, 24.29], [-2.17, 3.75, 26.17], [-2.18, 6.22, 28.1], [-13.0, 5.05, 30.12], [-0.07, 7.51, 31.71], [-11.17, 5.35, 51.08], [-1.38, 7.22, 50.92], [-1.35, 3.58, 50.71], [-12.24, 7.14, 50.38], [-9.12, 5.41, 50.24], [-8.67, 1.63, 49.9], [-12.32, 3.79, 49.99], [-10.18, 7.4, 49.35], [-10.29, 3.26, 49.37], [-12.97, 1.45, 49.14], [-12.93, 5.7, 48.98], [-2.16, 1.84, 47.6], [-12.74, 3.52, 47.52], [-2.2, 5.11, 47.61], [-0.31, 5.37, 47.12], [-9.85, 7.24, 47.17], [-10.25, 3.44, 47.19], [-0.22, 1.63, 47.14], [-11.34, 1.39, 46.7], [-0.84, 7.25, 46.74], [-11.34, 5.56, 46.66], [-0.58, 1.92, 45.26], [-0.44, 5.19, 45.17], [-9.91, 7.24, 44.97], [-9.98, 3.5, 44.9], [-1.28, 7.3, 44.35], [-11.22, 5.37, 44.3], [-10.98, 1.62, 43.98], [-1.42, 3.55, 43.93], [-12.21, 7.25, 43.37], [-12.29, 3.49, 43.31], [-2.26, 1.43, 43.11], [-2.12, 5.67, 43.02], [-10.86, 1.81, 41.61], [-1.84, 3.49, 41.52], [-10.8, 5.06, 41.47], [-8.93, 5.37, 41.13], [-11.96, 7.2, 41.13], [-12.36, 3.44, 41.13], [-8.9, 1.62, 41.12], [-0.52, 1.31, 40.79], [-9.49, 7.25, 40.73], [-0.47, 5.56, 40.65], [-9.21, 1.92, 39.24], [-9.07, 5.19, 39.14], [-12.02, 7.27, 38.96], [-12.13, 3.48, 38.9], [-9.91, 7.35, 38.3], [-0.36, 5.36, 38.33], [-0.07, 1.59, 37.95], [-10.05, 3.5, 37.9], [-1.35, 7.16, 37.28], [-1.41, 3.6, 37.18], [-10.89, 1.47, 37.13], [-10.99, 5.61, 37.11], [-0.07, 1.7, 35.74], [-10.42, 3.52, 35.57], [-12.87, 4.99, 34.96], [-11.01, 5.41, 35.27], [-1.05, 7.2, 35.07], [-1.45, 3.36, 35.05], [-11.07, 1.64, 35.04], [-9.16, 1.35, 34.72], [-11.53, 7.23, 34.82], [-9.16, 5.65, 34.73], [-11.83, 2.27, 33.53], [-4.67, 5.35, 51.08], [-7.88, 7.22, 50.92], [-7.85, 3.58, 50.71], [-5.74, 7.14, 50.38], [-2.62, 5.41, 50.24], [-2.17, 1.63, 49.9], [-5.82, 3.79, 49.99], [-3.68, 7.4, 49.35], [-3.79, 3.26, 49.37], [-6.47, 1.45, 49.14], [-6.44, 5.7, 48.98], [-8.66, 1.84, 47.6], [-6.24, 3.52, 47.52], [-8.7, 5.11, 47.61], [-6.81, 5.37, 47.12], [-3.35, 7.24, 47.17], [-3.75, 3.44, 47.19], [-6.72, 1.63, 47.14], [-4.84, 1.39, 46.7], [-7.34, 7.25, 46.74], [-4.84, 5.56, 46.66], [-7.08, 1.92, 45.26], [-6.94, 5.19, 45.17], [-3.41, 7.24, 44.97], [-3.48, 3.5, 44.9], [-7.78, 7.3, 44.35], [-4.72, 5.37, 44.3], [-4.48, 1.62, 43.98], [-7.91, 3.55, 43.93], [-5.71, 7.25, 43.37], [-5.79, 3.49, 43.31], [-8.76, 1.43, 43.11], [-8.62, 5.67, 43.02], [-4.36, 1.81, 41.61], [-8.33, 3.49, 41.52], [-4.3, 5.06, 41.47], [-2.43, 5.37, 41.13], [-5.46, 7.2, 41.13], [-5.87, 3.44, 41.13], [-2.4, 1.62, 41.12], [-7.02, 1.31, 40.79], [-2.99, 7.25, 40.73], [-6.96, 5.56, 40.65], [-2.71, 1.92, 39.24], [-2.57, 5.19, 39.14], [-5.54, 7.27, 38.95], [-5.64, 3.5, 38.88], [-3.42, 7.36, 38.3], [-6.84, 5.38, 38.33], [-6.54, 1.63, 37.86], [-3.55, 3.51, 37.89], [-7.83, 7.21, 37.22], [-7.91, 3.59, 37.17], [-4.4, 1.48, 37.13], [-4.5, 5.61, 37.13], [-6.53, 1.8, 35.57], [-3.9, 3.53, 35.56], [-6.36, 5.0, 34.95], [-4.51, 5.44, 35.29], [-7.56, 7.25, 35.03], [-8.03, 3.45, 35.04], [-4.52, 1.67, 34.97], [-2.61, 1.29, 34.78], [-5.08, 7.25, 34.85], [-2.7, 5.69, 34.71], [-4.91, 2.26, 33.33]], "largest_force_eV_per_A": 0.059}, "notes_on_the_results": {"warnings": ["Y₃TaO₇'s bare levels, and so the dipole, are those of its partly filled plane, and may be far from a real surface's. So may the line-up, where the crystals hardly bond."]}, "run_times": ["structure search with the learned potential PET-MAD and D3 (216 atoms): 609 s on 16 vCPUs (AMD EPYC).", "r²SCAN+rVV10 potentials and edges of a bulk crystal in our DFT code, 2 runs (7 to 22 atoms): 6 to 15 s each on 16 vCPUs (AMD EPYC).", "HSE06 band edges of a bulk crystal in our DFT code (7 atoms): 11 s on 16 vCPUs (AMD EPYC).", "HSE06 band edges of a bulk crystal in our DFT code (22 atoms): 13 s on 60 vCPUs (AMD EPYC).", "r²SCAN+rVV10 relaxation of a slab in our DFT code, 5 runs (84 to 216 atoms): 67 to 3,288 s each on 16 vCPUs (AMD EPYC, Intel Xeon).", "r²SCAN+rVV10 single point of a slab in our DFT code, 5 runs (84 to 216 atoms): 40 to 1,548 s each on 16 vCPUs (AMD EPYC, Intel Xeon)."]}